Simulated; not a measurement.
{"formula": "BaY2Ge3O10", "space_group": "P2_1/m", "property": "effective masses", "method": {"name": "r²SCAN without spin–orbit coupling or phonons, as the bare bands' conductivity masses, averaged over each edge's carriers at 300 K", "program": "The DFT code and BoltzTraP2 26.3.1", "known_error": "We have no test on bands as narrow as its holes', whose masses depend strongly on the functional, and whose real carriers often hop as small polarons, while in our tests the electrons' masses of 12 semiconductors were 8% off HSE06's."}, "notes": ["A carrier's mass is the harmonic mean over directions.", "The distance to the next band is the least at one k-point, among the states within 0.1 eV of the edge.", "Coordinates of k are in the reciprocal axes of the conventional cell.", "The remaining notes are on the crystal's structure and ground state.", "The gap in r²SCAN is typically 20 to 30% too narrow, by our tests."], "values": {"electron_mass_mₑ": 0.48, "electron_masses_by_direction_mₑ": {"at 4° from a": 0.45, "along b": 0.48, "at 4° from the normal to the ab plane": 0.51}, "electron_density_of_states_mass_mₑ": 0.47, "effective_density_of_conduction_states_at_300_K_per_cm3": 8.1e+18, "conduction_bottom_at": "Γ", "distance_to_the_next_conduction_band_eV": 0.86, "hole_mass_mₑ": 9.9, "hole_masses_by_direction_mₑ": {"at 6° from a": 5.8, "along b": 12, "at 6° from the normal to the ab plane": 20}, "hole_density_of_states_mass_mₑ": 9.1, "effective_density_of_valence_states_at_300_K_per_cm3": 6.9e+20, "valence_top_at": "zone-boundary point k = (0, 0, 0.5)", "distance_to_the_next_valence_band_eV": 0.0}, "structure": {"cell": {"a": 5.599, "b": 12.425, "c": 7.001, "beta": 106.41}, "sites": [["Ba", "2e", 0.2344, 0.25, 0.4879], ["Y", "4f", 0.1518, 0.6012, 0.1758], ["Ge", "2e", 0.4199, 0.25, 0.0246], ["Ge", "4f", 0.3052, 0.5523, 0.7017], ["O", "2e", 0.1202, 0.25, 0.8604], ["O", "2e", 0.6583, 0.25, 0.9119], ["O", "4f", 0.1165, 0.5402, 0.8633], ["O", "4f", 0.1358, 0.6174, 0.4875], ["O", "4f", 0.4318, 0.1384, 0.184], ["O", "4f", 0.4479, 0.0686, 0.6809]], "relaxed_in": "r²SCAN", "starting_structure": "a guess, made by putting other elements into another crystal's structure, and relaxing or resizing it with learned potentials"}, "ground_state": {"method": "r²SCAN", "program": "dft", "energy_above_hull_meV_per_atom": 2, "magnetic_order": "none"}, "run_times": {"this_property": ["r²SCAN single point with band energies, 6 runs (32 atoms, 24 k-points): from 8 s (bands at 12 k-points) to 89 s (bands at 320 k-points) on 16 vCPUs (AMD EPYC), summing to 4.4 min.", "BoltzTraP2, band interpolation and Boltzmann transport (32 atoms, 10 bands, 416 irreducible k-points): 24 s on 4 vCPUs (AMD EPYC).", "Together these used 72 vCPU-minutes."]}}